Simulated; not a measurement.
{"material": "amorphous Al₅₀Si₅₀ oxynitride with 27% N", "family": "silicate, aluminate and oxynitride glasses", "design": {"Al": 50, "Mg": 0, "Sr": 0, "La": 0, "Y": 0, "Sc": 0, "Ta": 0, "Ti": 0, "nitrogen": 27}, "nominal_atomic_percent": {"Al": 19.67, "Si": 19.67, "O": 44.28, "N": 16.38}, "method": "One small cell of this glass, which a learned potential quenched from the melt. r²SCAN in the DFT code relaxed the atoms without spin, in a cell whose volume the potential had set, and HSE06 was run on the result. A gap lies between a cell's highest filled and lowest empty levels at Γ, so tail and defect states count. The formation energy is from the elements' crystals and O₂ and N₂ molecules, with no correction. The quench is many orders of magnitude faster than any real melt's, and the glass has no hydrogen or pores, so a deposited film may be denser or lighter. This composition may crystallise, unmix or lose nitrogen when it is really melted.", "check_against_measurements": "None of these values has been checked against measurements.", "atoms_in_the_cell": {"Al": 15, "N": 13, "O": 35, "Si": 16}, "shows_crystalline_order": false, "formation_energy_ev_per_atom": -2.414, "r2scan_gap_ev": 3.679, "hse06_gap_ev": 4.617, "relaxation": {"converged": true, "steps": 6, "energy_change_ev": -0.102, "largest_force_left_ev_per_angstrom": 0.046}, "structure_from_the_learned_potential": {"cubic_cell_side_angstrom": 9.874, "positions_angstrom": {"Al": [[9.232, 0.43, 0.431], [4.147, 5.403, 0.413], [5.933, 0.326, 2.554], [1.071, 4.56, 0.939], [5.671, 3.712, 2.647], [3.283, 2.995, 0.723], [0.819, 4.075, 4.005], [7.572, 5.147, 4.558], [9.193, 7.394, 9.408], [7.194, 9.003, 7.962], [1.15, 2.067, 8.499], [3.783, 8.329, 1.312], [1.958, 9.221, 8.415], [6.165, 6.985, 9.444], [1.594, 0.936, 5.513]], "N": [[5.211, 3.872, 0.849], [6.622, 5.323, 8.943], [3.159, 0.697, 4.617], [7.247, 9.663, 3.819], [6.132, 7.391, 7.569], [8.135, 1.753, 5.968], [5.047, 8.534, 5.348], [9.527, 2.888, 7.703], [0.154, 3.875, 2.36], [3.23, 7.929, 7.459], [0.171, 9.751, 4.852], [0.51, 8.087, 8.236], [4.515, 9.044, 2.772]], "O": [[3.688, 3.174, 4.844], [5.349, 1.977, 3.189], [2.219, 7.678, 1.48], [3.465, 9.343, 9.718], [8.177, 0.543, 8.636], [2.991, 2.281, 2.318], [0.898, 2.595, 5.168], [6.75, 2.67, 8.43], [2.167, 5.118, 4.111], [7.203, 6.863, 4.337], [3.702, 5.488, 8.634], [9.192, 4.372, 5.083], [8.695, 6.296, 7.723], [7.637, 8.99, 6.156], [0.184, 6.208, 0.682], [4.954, 4.966, 3.64], [0.115, 7.124, 5.578], [1.644, 3.256, 9.69], [3.939, 1.926, 9.311], [0.191, 7.415, 3.173], [7.412, 3.868, 3.137], [6.923, 4.924, 6.166], [1.874, 0.873, 7.282], [7.546, 8.059, 9.514], [3.86, 5.599, 6.048], [2.378, 8.109, 4.477], [5.415, 9.734, 8.01], [4.866, 7.014, 0.721], [0.902, 0.657, 9.531], [5.829, 0.41, 0.736], [8.626, 1.515, 1.697], [7.937, 3.704, 0.632], [2.781, 4.802, 1.269], [1.482, 5.713, 7.257], [9.566, 8.624, 0.956]], "Si": [[0.318, 6.847, 7.135], [9.378, 2.984, 6.003], [8.067, 1.973, 7.757], [0.746, 8.166, 4.515], [0.672, 7.51, 1.663], [4.789, 8.328, 7.015], [6.57, 3.811, 9.627], [8.368, 0.266, 5.063], [3.75, 9.014, 4.268], [4.711, 0.543, 9.439], [3.06, 6.198, 7.358], [7.051, 5.881, 7.42], [3.727, 1.985, 3.724], [3.659, 4.805, 4.64], [8.583, 3.141, 2.006], [6.669, 8.329, 4.758]]}}, "structure_relaxed_by_dft": {"cubic_cell_side_angstrom": 9.874, "positions_angstrom": {"Al": [[9.237, 0.446, 0.449], [4.167, 5.399, 0.407], [5.933, 0.306, 2.556], [1.097, 4.578, 0.93], [5.66, 3.683, 2.648], [3.291, 2.994, 0.734], [0.838, 4.076, 3.991], [7.527, 5.116, 4.563], [9.183, 7.41, 9.404], [7.199, 9.008, 7.944], [1.156, 2.081, 8.508], [3.768, 8.334, 1.308], [1.954, 9.223, 8.416], [6.135, 7.008, 9.404], [1.598, 0.936, 5.522]], "N": [[5.226, 3.863, 0.851], [6.602, 5.335, 8.94], [3.139, 0.678, 4.604], [7.24, 9.635, 3.817], [6.138, 7.373, 7.529], [8.152, 1.751, 5.953], [5.032, 8.531, 5.352], [9.53, 2.892, 7.698], [0.172, 3.878, 2.344], [3.216, 7.92, 7.465], [0.171, 9.753, 4.867], [0.491, 8.107, 8.227], [4.515, 9.021, 2.772]], "O": [[3.69, 3.156, 4.889], [5.36, 1.958, 3.213], [2.194, 7.697, 1.471], [3.463, 9.358, 9.728], [8.188, 0.547, 8.6], [3.021, 2.335, 2.35], [0.905, 2.598, 5.171], [6.764, 2.682, 8.43], [2.199, 5.093, 4.119], [7.187, 6.841, 4.384], [3.693, 5.459, 8.634], [9.185, 4.366, 5.055], [8.701, 6.281, 7.719], [7.639, 8.987, 6.146], [0.183, 6.227, 0.683], [4.972, 4.938, 3.665], [0.11, 7.139, 5.585], [1.662, 3.275, 9.692], [3.939, 1.932, 9.314], [0.175, 7.436, 3.171], [7.409, 3.848, 3.116], [6.919, 4.865, 6.179], [1.865, 0.882, 7.295], [7.533, 8.073, 9.498], [3.874, 5.611, 6.048], [2.371, 8.09, 4.478], [5.412, 9.702, 8.034], [4.852, 7.024, 0.694], [0.902, 0.685, 9.557], [5.827, 0.434, 0.744], [8.613, 1.55, 1.69], [7.974, 3.737, 0.597], [2.803, 4.817, 1.278], [1.486, 5.731, 7.253], [9.54, 8.631, 0.957]], "Si": [[0.315, 6.852, 7.138], [9.39, 2.989, 5.997], [8.067, 1.978, 7.739], [0.742, 8.166, 4.514], [0.654, 7.529, 1.662], [4.779, 8.305, 7.012], [6.581, 3.822, 9.627], [8.365, 0.258, 5.06], [3.737, 9.004, 4.262], [4.707, 0.547, 9.45], [3.066, 6.186, 7.36], [7.058, 5.854, 7.409], [3.737, 1.981, 3.753], [3.682, 4.777, 4.671], [8.59, 3.176, 1.98], [6.656, 8.317, 4.772]]}}, "run_times": ["a learned potential's quench at 7 K/ps in LAMMPS, 4 melts to a run, 4 runs (399 atoms): 4,058 to 4,537 s each on 4 vCPUs (AMD EPYC).", "a learned potential's quench of 6 small cells in LAMMPS (79 atoms): 208 s on 4 vCPUs (AMD EPYC).", "r²SCAN relaxation, 6 runs (79 to 81 atoms): 18 to 45 s each on 16 vCPUs (Intel Xeon).", "r²SCAN single point, 6 runs (79 to 81 atoms): 7 to 14 s each on 16 vCPUs (Intel Xeon).", "HSE06 single point, 6 runs (79 to 81 atoms): 21 to 33 s each on 16 vCPUs (Intel Xeon)."]}